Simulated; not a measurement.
{"reaction": "Ir(C2H4)Cp + CH4 → IrH(C2H4)(CH3)Cp", "what": "Oxidative addition in the gas: the metal inserts into the C–H bond of CH4.", "abbreviations": {"Cp": "cyclopentadienyl, C5H5"}, "about": "One reaction of two uncharged molecules in the gas. The first is a precursor for atomic layer or chemical vapour deposition, a fragment of one or the product of its earlier exchanges, and the other a co-reactant, etchant, by-product or radical that it may meet. Such reactions run where doses overlap, and are only analogues of those on a surface. The reaction was listed by rule, so the same pair may react faster in another way, and its molecules may never have been made. Each is taken as a monomer, though some, such as BH3 and many of Al's, dimerise. Formulas show which atoms are joined, and no multiple bonds.", "method": {"program": "PySCF 2.15.1, in Gaussian basis sets with density fitting. Elements beyond Kr have scalar-relativistic core potentials, and lighter ones no relativity.", "search": "The learned potential OrbMol-v2 searched each molecule's shapes, conformers and spins. It sought the path from random guesses with the bonds half made, and by drawing the free molecules together, and followed each saddle down on both sides. Isomers of one complex are taken to interconvert freely.", "structures": "The lowest few forms of each molecule and the lowest path's saddles were relaxed in ωB97X-D3(BJ), in def2-TZVP with def2-SVP on C and H. So were that path's intermediates, and the reactants' complex and the deepest one where the potential binds them by over 34 kJ/mol, in one whole spin. That functional also gave the harmonic vibrations (by finite differences), the dipoles, the Mayer bond orders and the Hirshfeld charges, whose free atoms are spherical, spin-restricted Hartree–Fock ones.", "energies": "Single points on those structures in def2-TZVPD, with no counterpoise correction. ωB97M-V is the main method, and each molecule has the spin that is lowest in it. Open shells are unrestricted, and so is a singlet saddle, pair's complex or molecule with a partly filled d shell, where ωB97X-D3(BJ) finds that lower. Those states were tested for stability only in that functional, from which the others start. The d⁰ molecules of Cr, Ru and Os were tested too, unless a doubt says otherwise, but are taken as open shells only where all four functionals prefer that by 8 kJ/mol or more, since exact exchange favours it. Other singlet molecules are restricted and untested. r²SCAN has no exact exchange, and usually puts barriers too low. Spin–orbit coupling is left out, but for the levels of free O, OH and halogen atoms, which are from separate first-order PBE0 runs in our DFT code.", "CCSD(T)": "On restricted Hartree–Fock orbitals with a frozen core, in def2-TZVPP, plus MP2's change on going to def2-QZVPP. It isn't extrapolated to a complete basis. Transition metals' outer s and p shells, and the d shells of Ga to Br and In to I, are correlated in these valence bases with no counterpoise correction, which overbinds their saddles and complexes (by up to 26 kJ/mol, or 39%, in a few tests in MP2).", "thermal_terms": "Ideal gases at 1 bar, of rigid rotors with unscaled harmonic vibrations, each in one conformer. The entropy of modes under about 100 cm⁻¹ is damped by Grimme's formula. All the methods share these terms.", "rates": "Transition-state theory from the free reactants over each saddle, with Eckart's tunnelling. That is in series with their meeting, as hard spheres 5 Å across, and with the products' parting, by detailed balance with such a meeting (or for a single product, with its falling apart at kT/h). They're forward rates, in the limit of high pressure, with any complex in a steady state. An error of 10 kJ/mol changes one eightfold at 300 °C. The shared entropies' error can be tenfold too, and isn't in the spread."}, "known_errors": ["Against measurements on small molecules, ωB97M-V missed three of our five marks. Its reaction enthalpies are off by 7 kJ/mol on average (8%) in 27 cases with no transition metal, which passed, and by 20 (24%) in 14 with one, which missed. Its 16 rates of abstraction are off threefold on average, which passed. Its 12 other rates are off twentyfold, and their changes between like cases by 106%, which missed. The worst are its only two of transition metals: Ti(NMe2)4 with NH3 is ten million times too slow, for no known reason, and Fe(CO)4 with H2, which changes spin, 20,000 times too fast. Its 20 activation energies are off by 7 kJ/mol (42%), which missed. In that order CCSD(T), which lacks that Ti case, is off by 6%, 16%, elevenfold, eightfold and 21%. Four more cases have no calculated rate. Nearly all the rates are of silanes and germanes, and none is of Mo, W, Ru, Rh or Ir, nor of an exchange between centres, a silylation, an addition to an oxo or a transfer of O.", "In 47 random cases with a rate, most of them small, a separate search from other random starts gave one over ten times higher in 1 (2%), by 300,000 times, and over ten times lower in 2.", "DFT refines only the potential's lowest saddle for a stage, unless that fails. "], "molecules": {"Ir(C2H4)Cp": {"spin": "singlet", "charges_e": ["Ir +0.16"], "dipole_D": 1.53, "symmetry_number": 1}, "CH4": {"spin": "singlet", "reacting_bonds": ["C–H 1.10 Å, order 1.00"], "dipole_D": 0.0, "symmetry_number": 12}, "IrH(C2H4)(CH3)Cp": {"spin": "singlet", "reacting_bonds": ["Ir–C 2.09 Å, order 0.92", "Ir–H 1.57 Å, order 0.85"], "charges_e": ["Ir +0.19"], "dipole_D": 2.13, "symmetry_number": 1}}, "the_parted_bond_in_the_product": "C–H 2.29 Å, order 0.04", "reaction_enthalpy_at_298_K_kJ_mol": {"ωB97M-V": -98.1, "PW6B95-D3(BJ)": -83.0, "PBE0-D3(BJ)": -96.8, "r²SCAN-D4": -102.4, "CCSD(T)": -104.8, "range": "21.8 kJ/mol, 22% of their mean size", "signs": "agree"}, "of_which_zero_point_kJ_mol": 10.1, "reaction_entropy_at_298_K_J_mol_K": -148.3, "ωB97M-V_reaction_free_energy_at_1_bar_kJ_mol": {"100 °C": -42.8, "200 °C": -28.0, "300 °C": -13.5, "400 °C": 0.9}, "paths": [{"whole_spin": "singlet", "tries": 236, "path": "The lowest that one search found. A lower one may exist.", "another_search": "Those tries were in two searches, and the other's path is 0.8 powers of ten slower at 300 °C in ωB97M-V.", "stages": [{"no_barrier": "On the potential the free reactants can fall together into an intermediate with both the old and the new bonds with no barrier. ωB97X-D3(BJ) single points at 18 places on that approach, from +6 to -39 kJ/mol over those molecules in their lowest spins, show none over 4 kJ/mol, though one between two of them wouldn't show, and that functional and basis tend to bind more than ωB97M-V does."}, {"saddle_between": "an intermediate with both the old and the new bonds and the product, by descents on the potential, whose saddle is like this one", "imaginary_mode_cm-1": "563i", "enthalpy_over_the_free_reactants_at_298_K_kJ_mol": {"ωB97M-V": -31.7, "PW6B95-D3(BJ)": -20.1, "PBE0-D3(BJ)": -34.1, "r²SCAN-D4": -33.7, "CCSD(T)": -35.9, "range": "15.8 kJ/mol, 51% of their mean size", "signs": "agree"}, "of_which_zero_point_kJ_mol": 4.6, "entropy_at_298_K_J_mol_K": -146.3, "parting": ["C–H 1.34 Å, order 0.53"], "forming": ["Ir–C 2.26 Å, order 0.47", "Ir–H 1.64 Å, order 0.48"], "charge_on_the_first_reactants_atoms_e": -0.04, "structure_Å": "Ir 0.00 0.00 0.00; C -0.41 0.94 -1.82; H 0.07 0.49 -2.71; H -0.30 2.03 -1.79; C -1.60 0.33 -1.30; H -2.02 -0.56 -1.79; H -2.38 0.97 -0.86; C 1.48 0.13 1.70; H 2.48 -0.29 1.69; C 1.11 1.44 1.28; H 1.78 2.20 0.88; C -0.32 1.56 1.45; H -0.90 2.46 1.25; C -0.80 0.36 2.09; H -1.83 0.16 2.39; C 0.29 -0.53 2.20; H 0.26 -1.54 2.60; C 0.07 -2.04 -0.97; H 0.89 -2.74 -0.74; H -0.82 -2.37 -0.43; H -0.14 -2.08 -2.04; H 0.88 -0.96 -0.99"}], "lowest_complexes_found": [{"what": "an intermediate with both the old and the new bonds", "enthalpy_over_the_free_reactants_at_298_K_kJ_mol": {"ωB97M-V": -32.6, "PW6B95-D3(BJ)": -23.3, "PBE0-D3(BJ)": -31.3, "r²SCAN-D4": -29.2, "range": "9.3 kJ/mol, 32% of their mean size", "signs": "agree"}, "entropy_at_298_K_J_mol_K": -134.0, "parting": ["C–H 1.16 Å, order 0.79"], "forming": ["Ir–C 2.48 Å, order 0.25", "Ir–H 1.83 Å, order 0.23"], "charge_on_the_first_reactants_atoms_e": -0.08}]}], "rates": {"°C": [100, 200, 300, 400], "log10_rate_constant_cm3_per_molecule_and_s": {"ωB97M-V": [-9.8, -10.4, -10.8, -11.1], "PW6B95-D3(BJ)": [-11.2, -11.6, -11.8, -12.0], "PBE0-D3(BJ)": [-9.6, -10.1, -10.6, -10.9], "r²SCAN-D4": [-9.6, -10.2, -10.6, -10.9], "CCSD(T)": [-9.4, -10.0, -10.4, -10.7], "range": [1.8, 1.6, 1.4, 1.3]}, "ωB97M-V_log10_chance_per_collision": [-0.5, -1.2, -1.6, -1.9], "ωB97M-V_limited_at_300_°C_by": "a saddle", "ωB97M-V_tunnelling_factor_at_the_highest_saddle": [1.0, 1.0, 1.0, 1.0]}, "doubts": ["A single product has to lose its energy in collisions, so at a reactor's low pressure the rate can be far lower, or the product may fall apart in another way.", "Some of these results are doubtful; see the notes after them."], "notes_on_the_results": {"doubts": ["Its highest saddle lies below the free reactants in electronic energy, where transition-state theory overstates the rate."]}, "run_times": ["search over shapes, conformers and spins, with the learned potential OrbMol-v2, 3 runs (5 to 22 atoms): 9 to 206 s each on 4 vCPUs (AMD EPYC, Intel Xeon).", "ωB97X-D3(BJ) relaxations and vibrations, and single points in four functionals, in PySCF, 2 runs (17 to 22 atoms): 1,036 to 1,633 s each on 8 vCPUs (AMD EPYC, Intel Xeon).", "ωB97X-D3(BJ) relaxations and vibrations, and single points in four functionals, in PySCF (5 atoms): 15 s on 4 vCPUs (AMD EPYC).", "search for a reaction's path, with the learned potential OrbMol-v2, 2 runs (22 atoms): 486 to 1,159 s each on 16 vCPUs (AMD EPYC, Intel Xeon).", "ωB97X-D3(BJ) saddle search and vibrations, and single points in four functionals, in PySCF, 3 runs (22 atoms): 1,497 to 4,047 s each on 8 vCPUs (AMD EPYC).", "ωB97X-D3(BJ) relaxation of a complex, its vibrations, and single points in four functionals, in PySCF, 3 runs (22 atoms): 1,546 to 3,091 s each on 8 vCPUs (AMD EPYC, Intel Xeon).", "CCSD(T) in a triple-zeta basis, and MP2 in that and a quadruple-zeta one, in PySCF, 5 runs (17 to 22 atoms): 3,228 to 9,774 s each on 32 vCPUs (AMD EPYC, Intel Xeon).", "ωB97X-D3(BJ) single points along a path, in PySCF (22 atoms): 524 s on 8 vCPUs (AMD EPYC).", "CCSD(T) in a triple-zeta basis, and MP2 in that and a quadruple-zeta one, in PySCF (5 atoms): 7 s on 4 vCPUs (AMD EPYC)."]}